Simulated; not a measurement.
{"series": "Thermal ALD on Ir(100) from IrF6", "what_changes": "the co-reactant", "about": "These values are gathered from the members' own records, and the series may have further members that aren't given here. A pair of members is compared in the methods that have both. The methods disagree on it if two put it in opposite orders, each by more than any stated margin, and it's otherwise too close to tell if one is within that margin. Signs are counted likewise. A percentage is null where the mean size is within the margin. Agreement between methods doesn't show that they're right.", "quantities": [{"quantity": "the lowest temperature at which the film grows, limited or not, in K", "methods_and_checks": ["Our own mean-field simulations of thermal ALD on one face of the film, every 25 °C from 50 to 650 °C, with rate constants from plane-wave DFT: rev-vdW-DF2's structures and vibrations, and each functional's single points. Doses are 10 Pa of the precursor for 2 s and 100 Pa of each co-reactant for 10 s. optB88-vdW is close kin to rev-vdW-DF2, and RPBE has no dispersion, which can give a molecule a false barrier to landing. The model has only the film's own surface and buries free carbon only where a quantity says so, so it can miss the decomposition that ends a real window. It assumes that by-products never return, so that an uphill cycle can run, that a dose of Si or B limits itself, and that just one layer of a compound film can react in a cycle, and mixes freely. It also assumes that H and a co-reactant's own species don't crowd the precursor's, though in DFT's layers they do. Many windows rest on that, so a note gives rev-vdW-DF2's value with shared crowding where it differs. Each cycle has its own list of steps, whose choice can change a carbon-bearing precursor's growth hundreds of times, and decide whether there is any. A full layer can jam, since a step's products need their whole size in it, which can give a false lack of growth. Growth can be very sensitive to those sizes: making one residue 7% smaller cut one cycle's a hundredfold, and giving fragments that differ only in H their own sizes, in place of one, moved some onsets by over 200 K, in several functionals alike. Growth counts as the film's where it's near its composition, the precursor doesn't go on depositing with its residues, and no one foreign solid stays favoured, with over one atom a nm² of its foreign elements on the face, through all the doses (in unlimited growth, the precursor's) of the last cycle, or of most of the last ones where they swing. One usually is after some dose, so a real film may be impure. Growth doesn't count as self-limited where a longer dose of the precursor, or of a co-reactant with Al or Zn, was found to raise the deposit steeply, to several layers. All four functionals put every checked deposition from a halide, a carbonyl or RuO4 too far uphill, by about half of its enthalpy's mean size, so a lack of growth, or etching, may be false even where they agree. This model missed our pass mark against published processes (70% of each outcome right, and temperatures within 50 K, better than guessing their median and 75% in order). So did an earlier version, whose cases guided its changes. It ran at its own doses, on flat faces, and is fitted to no case, but wasn't built blind to any. Growth counted, self-limited or not, at any temperature that the paper tried, unless one foreign solid stayed favoured. The figures are rev-vdW-DF2's. Its new cases are too few for a pass. Of 6 processes that grew the metal, it grew it in 3, but all of those are just old cases with one more dose. In 6 that grew an oxide or a nitride, it grew no metal, but nothing else either. For 7 precursors, its temperatures of decomposition were a mean 219 K from the published ones (42% of the absolute temperature; +162 K with its sign), or 120 K (23%; +40 K) if their carbon can become graphite, against 85 K for guessing their median. Many of the published ones are only upper bounds, and one is disputed. On the old cases, which are no test of the changes, it grew the metal in 19 of the 24 that did (RPBE in 4, and rev-vdW-DF2 in 2 if every adsorbate crowds every other), and wrongly in 3 of the 11 that didn't. It was off by 78 K (16%; +58 K) in 18 lowest reported temperatures of growth, against 47 K for guessing, and by 267 K (50%; +255 K) in 8 of decomposition, or 126 K (24%; +37 K) with graphite, against 86 K. Temperatures outside 50 to 650 °C count as those ends, and without graphite 9 of the 15 precursors didn't decompose below 650 °C. Most of the processes that grew the metal burn the ligands of Ru, Rh or Ir, and none confirms the model's growth from a chloride, or of a silicide or an aluminide. The model also missed our pass mark on published processes for Co, Cu, Ni, Pt, W and four nitrides, with no silicide or aluminide among them. They were listed beforehand, but the model was then changed after runs on closely related cycles, and a few weren't calculated. In rev-vdW-DF2 it grew the metal in 13 of 15 that did (7 if every adsorbate crowds every other, and 4 in RPBE), though two of those were only a Cu precursor's own decomposition. The count stayed at 13 until more of nitrogen's steps were added, which made it 14, but that came after these results had been seen, so the gain is no test. It grew the metal in just 2 of 12 more that had been set aside as poorer tests. It grew a conducting nitride in 2 of 10 that did, and only from 450 °C. Of 28 that gave an oxide, another nitride or nothing, it wrongly grew the conductor in 11 (4 with that crowding), and nothing in 14. With O₂ or O₃ as the only co-reactant, all 12 processes of Co, Cu, Ni and W really gave oxides, but it gave the metal in 7. It was off by a mean 122 K (23% of the absolute temperature; +89 K with its sign) in 11 lowest reported temperatures of growth, most of all on the nitrides, against 79 K for guessing their median. In 11 temperatures of decomposition, many only bounds and none on Cu or Ni, it was off by 264 K (51%; +264 K), or 135 K (26%; +84 K) with graphite, against 66 K. Those figures count as 650 °C the 2 that didn't grow below that, and the 7 that didn't decompose (1 with graphite)."], "members": [{"member": "B2H6", "note": "With shared crowding, none. The cycles already deposit from 473 K in rev-vdW-DF2 (solid IrB), 448 K in optB88-vdW (solid IrB) and 523 K in RPBE (solid IrB), and only the favouring of that solid keeps this from counting. How much of it would form wasn't calculated. At 350 °C rev-vdW-DF2 favours solid IrF3 after IrF6, by 0.03 eV an atom; and B after B2H6, by 2.92 eV an atom. The model keeps such atoms on top, for another dose to remove, so a real film may be less pure, or that solid. IrF4 leaves as fast as its vapour pressure in the model allows at 50 °C in r²SCAN+rVV10. That rate is an upper bound, and the pressure can be several powers of ten off, so any etching, onset or end of growth there is unsure. Up to 400 °C the film is etched as IrF4 in only some functionals (325 to 400 °C in RPBE), so that may be their error. Near or below the simulated amounts of B*, DFT's layers rebuild the face or react, so their saturation is unsure, and a real face may go on reacting.", "rev-vdW-DF2": 548.0, "r²SCAN+rVV10": 598.0, "optB88-vdW": 548.0, "RPBE": 573.0}, {"member": "CH3OH", "note": "None up to 923 K in rev-vdW-DF2, r²SCAN+rVV10, optB88-vdW and RPBE. IrF4 leaves as fast as its vapour pressure in the model allows at 50 °C in optB88-vdW. That rate is an upper bound, and the pressure can be several powers of ten off, so any etching, onset or end of growth there is unsure. Up to 400 °C the film is etched as IrF4 in only some functionals (350 to 400 °C in optB88-vdW; 150 to 400 °C in RPBE), so that may be their error. Near or below the simulated amounts of C*, DFT's layers rebuild the face or react, so their saturation is unsure, and a real face may go on reacting."}, {"member": "H2", "note": "None up to 923 K in rev-vdW-DF2, r²SCAN+rVV10, optB88-vdW and RPBE. IrF4 leaves as fast as its vapour pressure in the model allows at 50 to 75 °C in r²SCAN+rVV10. That rate is an upper bound, and the pressure can be several powers of ten off, so any etching, onset or end of growth there is unsure. Whether the film grows up to 400 °C in rev-vdW-DF2 is reversed if a metal atom can join or leave the film with one halogen, as at a kink."}, {"member": "H2O", "note": "None up to 923 K in rev-vdW-DF2, r²SCAN+rVV10, optB88-vdW and RPBE."}, {"member": "HCOOH", "note": "None up to 923 K in rev-vdW-DF2, r²SCAN+rVV10, optB88-vdW and RPBE. IrF4 leaves as fast as its vapour pressure in the model allows at 75 °C in r²SCAN+rVV10. That rate is an upper bound, and the pressure can be several powers of ten off, so any etching, onset or end of growth there is unsure."}, {"member": "N2H4", "note": "None up to 923 K in rev-vdW-DF2, r²SCAN+rVV10, optB88-vdW and RPBE. IrF4 leaves as fast as its vapour pressure in the model allows at 50 °C in r²SCAN+rVV10; 50 °C in optB88-vdW. That rate is an upper bound, and the pressure can be several powers of ten off, so any etching, onset or end of growth there is unsure. Whether the film grows up to 400 °C in rev-vdW-DF2 is reversed if a metal atom can join or leave the film with one halogen, as at a kink."}, {"member": "NH3", "note": "None up to 923 K in rev-vdW-DF2, r²SCAN+rVV10, optB88-vdW and RPBE. IrF4 leaves as fast as its vapour pressure in the model allows at 50 °C in r²SCAN+rVV10; 50 °C in optB88-vdW. That rate is an upper bound, and the pressure can be several powers of ten off, so any etching, onset or end of growth there is unsure. Whether the film grows up to 400 °C in rev-vdW-DF2 is reversed if a metal atom can join or leave the film with one halogen, as at a kink."}, {"member": "Si2H6", "note": "With shared crowding, none. At 350 °C rev-vdW-DF2 favours solid IrF3 after IrF6, by 0.03 eV an atom; and Ir3Si4 after Si2H6, by 1.09 eV an atom. The model keeps such atoms on top, for another dose to remove, so a real film may be less pure, or that solid. Up to 400 °C the film is etched as IrF4 in only some functionals (350 °C in optB88-vdW; 300 to 400 °C in RPBE), so that may be their error.", "rev-vdW-DF2": 573.0, "r²SCAN+rVV10": 623.0, "optB88-vdW": 448.0, "RPBE": 523.0}, {"member": "SiH4", "note": "With shared crowding, none. The cycles already deposit from 523 K in RPBE (solid IrSi), and only the favouring of that solid keeps this from counting. How much of it would form wasn't calculated. At 350 °C rev-vdW-DF2 favours solid IrF3 after IrF6, by 0.03 eV an atom; and Si after SiH4, by 2.86 eV an atom. The model keeps such atoms on top, for another dose to remove, so a real film may be less pure, or that solid. IrF4 or IrF5 leaves as fast as its vapour pressure in the model allows at 100 °C in rev-vdW-DF2; 50 °C in optB88-vdW. That rate is an upper bound, and the pressure can be several powers of ten off, so any etching, onset or end of growth there is unsure. Up to 400 °C the film is etched as IrF4 in only some functionals (300 to 400 °C in RPBE), so that may be their error.", "rev-vdW-DF2": 548.0, "r²SCAN+rVV10": 598.0, "optB88-vdW": 448.0, "RPBE": 548.0}], "agreement": {"margin": 25.0, "all methods but RPBE": {"on_each_member's_sign": {"agree": 3, "disagree": 0}, "on_each_pair's_order": {"agree": 0, "disagree": 0, "too_close_to_tell": 3}}, "all methods": {"on_each_member's_sign": {"agree": 3, "disagree": 0}, "on_each_pair's_order": {"agree": 0, "disagree": 0, "too_close_to_tell": 3}}, "r²SCAN+rVV10 against rev-vdW-DF2": {"on_each_member's_sign": {"agree": 3, "disagree": 0}, "on_each_pair's_order": {"agree": 0, "disagree": 0, "too_close_to_tell": 3}, "mean_difference": 50.0, "mean_absolute_difference_as_percent_of_the_mean_size": 9.0, "mean_absolute_difference_in_changes_between_members_as_percent_of_their_mean_size": null}, "optB88-vdW against rev-vdW-DF2": {"on_each_member's_sign": {"agree": 3, "disagree": 0}, "on_each_pair's_order": {"agree": 0, "disagree": 0, "too_close_to_tell": 3}, "mean_difference": -75.0, "mean_absolute_difference_as_percent_of_the_mean_size": 13.5, "mean_absolute_difference_in_changes_between_members_as_percent_of_their_mean_size": null}, "RPBE against rev-vdW-DF2": {"on_each_member's_sign": {"agree": 3, "disagree": 0}, "on_each_pair's_order": {"agree": 0, "disagree": 0, "too_close_to_tell": 3}, "mean_difference": -8.33, "mean_absolute_difference_as_percent_of_the_mean_size": 4.5, "mean_absolute_difference_in_changes_between_members_as_percent_of_their_mean_size": null}}}, {"quantity": "the width of the film's window of self-limited growth up to 400 °C, in K (25 for each temperature in it)", "methods_and_checks": ["Our own mean-field simulations of thermal ALD on one face of the film, every 25 °C from 50 to 650 °C, with rate constants from plane-wave DFT: rev-vdW-DF2's structures and vibrations, and each functional's single points. Doses are 10 Pa of the precursor for 2 s and 100 Pa of each co-reactant for 10 s. optB88-vdW is close kin to rev-vdW-DF2, and RPBE has no dispersion, which can give a molecule a false barrier to landing. The model has only the film's own surface and buries free carbon only where a quantity says so, so it can miss the decomposition that ends a real window. It assumes that by-products never return, so that an uphill cycle can run, that a dose of Si or B limits itself, and that just one layer of a compound film can react in a cycle, and mixes freely. It also assumes that H and a co-reactant's own species don't crowd the precursor's, though in DFT's layers they do. Many windows rest on that, so a note gives rev-vdW-DF2's value with shared crowding where it differs. Each cycle has its own list of steps, whose choice can change a carbon-bearing precursor's growth hundreds of times, and decide whether there is any. A full layer can jam, since a step's products need their whole size in it, which can give a false lack of growth. Growth can be very sensitive to those sizes: making one residue 7% smaller cut one cycle's a hundredfold, and giving fragments that differ only in H their own sizes, in place of one, moved some onsets by over 200 K, in several functionals alike. Growth counts as the film's where it's near its composition, the precursor doesn't go on depositing with its residues, and no one foreign solid stays favoured, with over one atom a nm² of its foreign elements on the face, through all the doses (in unlimited growth, the precursor's) of the last cycle, or of most of the last ones where they swing. One usually is after some dose, so a real film may be impure. Growth doesn't count as self-limited where a longer dose of the precursor, or of a co-reactant with Al or Zn, was found to raise the deposit steeply, to several layers. All four functionals put every checked deposition from a halide, a carbonyl or RuO4 too far uphill, by about half of its enthalpy's mean size, so a lack of growth, or etching, may be false even where they agree. This model missed our pass mark against published processes (70% of each outcome right, and temperatures within 50 K, better than guessing their median and 75% in order). So did an earlier version, whose cases guided its changes. It ran at its own doses, on flat faces, and is fitted to no case, but wasn't built blind to any. Growth counted, self-limited or not, at any temperature that the paper tried, unless one foreign solid stayed favoured. The figures are rev-vdW-DF2's. Its new cases are too few for a pass. Of 6 processes that grew the metal, it grew it in 3, but all of those are just old cases with one more dose. In 6 that grew an oxide or a nitride, it grew no metal, but nothing else either. For 7 precursors, its temperatures of decomposition were a mean 219 K from the published ones (42% of the absolute temperature; +162 K with its sign), or 120 K (23%; +40 K) if their carbon can become graphite, against 85 K for guessing their median. Many of the published ones are only upper bounds, and one is disputed. On the old cases, which are no test of the changes, it grew the metal in 19 of the 24 that did (RPBE in 4, and rev-vdW-DF2 in 2 if every adsorbate crowds every other), and wrongly in 3 of the 11 that didn't. It was off by 78 K (16%; +58 K) in 18 lowest reported temperatures of growth, against 47 K for guessing, and by 267 K (50%; +255 K) in 8 of decomposition, or 126 K (24%; +37 K) with graphite, against 86 K. Temperatures outside 50 to 650 °C count as those ends, and without graphite 9 of the 15 precursors didn't decompose below 650 °C. Most of the processes that grew the metal burn the ligands of Ru, Rh or Ir, and none confirms the model's growth from a chloride, or of a silicide or an aluminide. The model also missed our pass mark on published processes for Co, Cu, Ni, Pt, W and four nitrides, with no silicide or aluminide among them. They were listed beforehand, but the model was then changed after runs on closely related cycles, and a few weren't calculated. In rev-vdW-DF2 it grew the metal in 13 of 15 that did (7 if every adsorbate crowds every other, and 4 in RPBE), though two of those were only a Cu precursor's own decomposition. The count stayed at 13 until more of nitrogen's steps were added, which made it 14, but that came after these results had been seen, so the gain is no test. It grew the metal in just 2 of 12 more that had been set aside as poorer tests. It grew a conducting nitride in 2 of 10 that did, and only from 450 °C. Of 28 that gave an oxide, another nitride or nothing, it wrongly grew the conductor in 11 (4 with that crowding), and nothing in 14. With O₂ or O₃ as the only co-reactant, all 12 processes of Co, Cu, Ni and W really gave oxides, but it gave the metal in 7. It was off by a mean 122 K (23% of the absolute temperature; +89 K with its sign) in 11 lowest reported temperatures of growth, most of all on the nitrides, against 79 K for guessing their median. In 11 temperatures of decomposition, many only bounds and none on Cu or Ni, it was off by 264 K (51%; +264 K), or 135 K (26%; +84 K) with graphite, against 66 K. Those figures count as 650 °C the 2 that didn't grow below that, and the 7 that didn't decompose (1 with graphite)."], "members": [{"member": "B2H6", "note": "With shared crowding, 0 K. At 350 °C rev-vdW-DF2 favours solid IrF3 after IrF6, by 0.03 eV an atom; and B after B2H6, by 2.92 eV an atom. The model keeps such atoms on top, for another dose to remove, so a real film may be less pure, or that solid. IrF4 leaves as fast as its vapour pressure in the model allows at 50 °C in r²SCAN+rVV10. That rate is an upper bound, and the pressure can be several powers of ten off, so any etching, onset or end of growth there is unsure. Up to 400 °C the film is etched as IrF4 in only some functionals (325 to 400 °C in RPBE), so that may be their error. Near or below the simulated amounts of B*, DFT's layers rebuild the face or react, so their saturation is unsure, and a real face may go on reacting.", "rev-vdW-DF2": 150.0, "r²SCAN+rVV10": 100.0, "optB88-vdW": 150.0, "RPBE": 25.0}, {"member": "CH3OH", "note": "IrF4 leaves as fast as its vapour pressure in the model allows at 50 °C in optB88-vdW. That rate is an upper bound, and the pressure can be several powers of ten off, so any etching, onset or end of growth there is unsure. Up to 400 °C the film is etched as IrF4 in only some functionals (350 to 400 °C in optB88-vdW; 150 to 400 °C in RPBE), so that may be their error. Near or below the simulated amounts of C*, DFT's layers rebuild the face or react, so their saturation is unsure, and a real face may go on reacting.", "rev-vdW-DF2": 0.0, "r²SCAN+rVV10": 0.0, "optB88-vdW": 0.0, "RPBE": 0.0}, {"member": "H2", "note": "IrF4 leaves as fast as its vapour pressure in the model allows at 50 to 75 °C in r²SCAN+rVV10. That rate is an upper bound, and the pressure can be several powers of ten off, so any etching, onset or end of growth there is unsure. Whether the film grows up to 400 °C in rev-vdW-DF2 is reversed if a metal atom can join or leave the film with one halogen, as at a kink.", "rev-vdW-DF2": 0.0, "r²SCAN+rVV10": 0.0, "optB88-vdW": 0.0, "RPBE": 0.0}, {"member": "H2O", "rev-vdW-DF2": 0.0, "r²SCAN+rVV10": 0.0, "optB88-vdW": 0.0, "RPBE": 0.0}, {"member": "HCOOH", "note": "IrF4 leaves as fast as its vapour pressure in the model allows at 75 °C in r²SCAN+rVV10. That rate is an upper bound, and the pressure can be several powers of ten off, so any etching, onset or end of growth there is unsure.", "rev-vdW-DF2": 0.0, "r²SCAN+rVV10": 0.0, "optB88-vdW": 0.0, "RPBE": 0.0}, {"member": "N2H4", "note": "IrF4 leaves as fast as its vapour pressure in the model allows at 50 °C in r²SCAN+rVV10; 50 °C in optB88-vdW. That rate is an upper bound, and the pressure can be several powers of ten off, so any etching, onset or end of growth there is unsure. Whether the film grows up to 400 °C in rev-vdW-DF2 is reversed if a metal atom can join or leave the film with one halogen, as at a kink.", "rev-vdW-DF2": 0.0, "r²SCAN+rVV10": 0.0, "optB88-vdW": 0.0, "RPBE": 0.0}, {"member": "NH3", "note": "IrF4 leaves as fast as its vapour pressure in the model allows at 50 °C in r²SCAN+rVV10; 50 °C in optB88-vdW. That rate is an upper bound, and the pressure can be several powers of ten off, so any etching, onset or end of growth there is unsure. Whether the film grows up to 400 °C in rev-vdW-DF2 is reversed if a metal atom can join or leave the film with one halogen, as at a kink.", "rev-vdW-DF2": 0.0, "r²SCAN+rVV10": 0.0, "optB88-vdW": 0.0, "RPBE": 0.0}, {"member": "Si2H6", "note": "With shared crowding, 0 K. At 350 °C rev-vdW-DF2 favours solid IrF3 after IrF6, by 0.03 eV an atom; and Ir3Si4 after Si2H6, by 1.09 eV an atom. The model keeps such atoms on top, for another dose to remove, so a real film may be less pure, or that solid. Up to 400 °C the film is etched as IrF4 in only some functionals (350 °C in optB88-vdW; 300 to 400 °C in RPBE), so that may be their error.", "rev-vdW-DF2": 125.0, "r²SCAN+rVV10": 75.0, "optB88-vdW": 100.0, "RPBE": 50.0}, {"member": "SiH4", "note": "With shared crowding, 0 K. At 350 °C rev-vdW-DF2 favours solid IrF3 after IrF6, by 0.03 eV an atom; and Si after SiH4, by 2.86 eV an atom. The model keeps such atoms on top, for another dose to remove, so a real film may be less pure, or that solid. IrF4 or IrF5 leaves as fast as its vapour pressure in the model allows at 100 °C in rev-vdW-DF2; 50 °C in optB88-vdW. That rate is an upper bound, and the pressure can be several powers of ten off, so any etching, onset or end of growth there is unsure. Up to 400 °C the film is etched as IrF4 in only some functionals (300 to 400 °C in RPBE), so that may be their error.", "rev-vdW-DF2": 150.0, "r²SCAN+rVV10": 100.0, "optB88-vdW": 125.0, "RPBE": 25.0}], "agreement": {"margin": 25.0, "all methods but RPBE": {"on_each_member's_sign": {"agree": 3, "disagree": 0, "too_close_to_tell": 6}, "on_each_pair's_order": {"agree": 18, "disagree": 0, "too_close_to_tell": 18}}, "all methods": {"on_each_member's_sign": {"agree": 1, "disagree": 0, "too_close_to_tell": 8}, "on_each_pair's_order": {"agree": 6, "disagree": 0, "too_close_to_tell": 30}}, "r²SCAN+rVV10 against rev-vdW-DF2": {"on_each_member's_sign": {"agree": 3, "disagree": 0, "too_close_to_tell": 6}, "on_each_pair's_order": {"agree": 18, "disagree": 0, "too_close_to_tell": 18}, "mean_difference": -16.7, "mean_absolute_difference_as_percent_of_the_mean_size": 35.3, "mean_absolute_difference_in_changes_between_members_as_percent_of_their_mean_size": 34.6}, "optB88-vdW against rev-vdW-DF2": {"on_each_member's_sign": {"agree": 3, "disagree": 0, "too_close_to_tell": 6}, "on_each_pair's_order": {"agree": 18, "disagree": 0, "too_close_to_tell": 18}, "mean_difference": -5.56, "mean_absolute_difference_as_percent_of_the_mean_size": 11.8, "mean_absolute_difference_in_changes_between_members_as_percent_of_their_mean_size": 13.5}, "RPBE against rev-vdW-DF2": {"on_each_member's_sign": {"agree": 1, "disagree": 0, "too_close_to_tell": 8}, "on_each_pair's_order": {"agree": 6, "disagree": 0, "too_close_to_tell": 30}, "mean_difference": -36.1, "mean_absolute_difference_as_percent_of_the_mean_size": 76.5, "mean_absolute_difference_in_changes_between_members_as_percent_of_their_mean_size": 78.8}}}]}